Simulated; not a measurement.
{"material": "Pm-3m HfRu(110) on Fddd Sc₂Se₃(001)", "family": "metals on semiconductors and insulators", "design": {"substrate": "Sc2Se3", "film": "HfRu", "fit": 1}, "method": "One abrupt interface between two stoichiometric slabs in vacuum, at 0 K, with the film strained to the substrate. Indices are on the axes of each space group's standard setting. Each crystal was relaxed beforehand in r²SCAN+rVV10 in VASP. The learned potential PET-MAD ranked its faces and endings, and with D3 chose the arrangement, and but for magnetic metals and some other magnets set the film's thinning and inner displacements and each slab's far face, which DFT holds as they are. r²SCAN+rVV10 in our DFT code (PAW, 480 eV, dipole correction) relaxed up to 6 Å on each side of the interface, and the same atoms of each slab alone, for up to three pairs of endings. The values are those of the pair with the highest work of separation less the cost of its two cuts, which is the potential's less what the bare slabs gain in DFT. Band edges are those of the unstrained bulk crystals in HSE06, plus any spin–orbit shift from r²SCAN in VASP, lined up by the atoms' potentials in each slab's middle, and followed to the interface along any field there.", "check_against_measurements": {"summary": "The barriers were compared with published measurements on 249 pairs, whatever face was measured and with a pair's two barriers related by its measured gap, and were 0.45 eV off for electrons and 0.53 for holes (root mean square), with the largest misses on wide gaps. Their differences between two substrates under one metal beat predicting none, though for electrons only narrowly without the gaps of over 5 eV, but those between two metals on one substrate didn't: they were 0.44 eV off against 0.38, though 70% of those measured at 0.2 eV or more had the right sign. The works were compared with those of 62 pairs, mostly from liquid drops on ceramics or glass and then raised by 28% (the median by which the solid metals' calculated surface energies exceed their liquids' measured surface tensions), and were 0.76 J/m² too high on average, most of all on nitrides, SiC and diamond, and their differences were worse than predicting none (1.04 against 0.54 J/m²). The dipole is unchecked. Where two metals' barriers were calculated to differ by 0.65 eV or more, the measured difference was typically a third of that, so a ranking of metals is the calculation's, and may not hold in real contacts. The 25 electron barriers that were calculated at 0.6 eV or less, with 1.5 eV or more for holes, were 0.5 eV too low on average. About a fifth of the library was added after this comparison: most of its magnets, ordered alloys and semimetals, every crystal of over 24 atoms, and those with Pr, Nd or a noble gas. Eleven electron barriers with those metals, seven of them Cr's, were then 0.77 eV off, or 0.43 without Cr on BN, which was 2.2 eV too low. Three more were stopped unfinished.", "properties": {"electron barrier": {"bar": "missed, with an error in a change of substrate of 0.63 eV, against a bar of 0.40 and 1.31 for predicting no change", "least_change_taken_as_resolved": "0.65 eV"}, "hole barrier": {"bar": "missed, with an error in a change of substrate of 0.80 eV, against a bar of 0.40 and 1.71 for predicting no change", "least_change_taken_as_resolved": "0.8 eV"}}, "failed": {"a barrier's change between two metals on one substrate": "an error of 0.44 eV, against a bar of 0.40 and 0.38 for predicting no change", "work of separation": "an error in a change of 1.04 J/m², against a bar of 0.45 and 0.54 for predicting no change"}}, "known_limit": "Against measurements of liquid metals on crystals with a gap, this method's works of separation did worse than predicting no change. They are those of ideal, clean faces, and can be many times the measured ones, above all on diamond, SiC and nitrides. Our DFT code often warns that a k-mesh, which is shifted off Γ, lacks the crystal's symmetry. For 107 bulk crystals with that warning, the HSE06 gaps were within 0.1 eV of VASP's. Its effect on the slabs is untested.", "warnings": ["Nothing tests how far the two crystals would react in time, or whether this interface could be grown. Other faces, endings or oxygen contents can give very different values."], "caution": "Some of these results are doubtful; see the notes after them.", "substrate": {"formula": "Sc2Se3", "space_group": "Fddd", "lattice_lengths_A": [7.689, 10.84, 23.003], "face": "(001)", "cells_in_the_ending": 1, "outer_planes_before_relaxing": "ScSe₂, Sc₂Se₂ at 1.9 Å", "on_the_relaxed_bare_face": "each element's outermost atom lies at a depth of 0.0 Å for Se and 0.3 Å for Sc", "hse06_gap_eV": 1.25, "r2scan_rvv10_gap_without_spin_orbit_coupling_eV": 0.9, "spin_orbit_coupling_included": true, "bare_ionisation_energy_eV": 5.46, "bare_electron_affinity_eV": 4.21}, "film": {"formula": "HfRu", "space_group": "Pm-3m", "lattice_lengths_A": [3.219, 3.219, 3.219], "face": "(110)", "cells_in_the_ending": 1, "outer_planes_before_relaxing": "HfRu, HfRu at 2.3 Å", "on_the_relaxed_bare_face": "each element's outermost atom lies at a depth of 0.0 Å for Hf and 0.2 Å for Ru", "note": "The lattice lengths are the unstrained crystal's, and the bare levels the strained film's.", "bare_work_function_eV": 4.57}, "fit": "6 cells of HfRu(110) on 2 of Sc₂Se₃(001), with [1-12] along [100], in 83.3 Å² and 152 atoms; the film is strained by −2.5% and −2.8% in the plane and +2.2% along its normal", "values": {"electron_barrier_eV": 0.21, "hole_barrier_eV": 1.04, "work_of_separation_J_per_m2": 1.83, "shortest_distance_across_A": 2.63, "interface_dipole_eV": 0.15}, "standard_errors": {"electron_barrier_eV": 0.2, "hole_barrier_eV": 0.2, "interface_dipole_eV": 0.2}, "definitions": {"electron_barrier_eV": "The substrate's conduction edge less the Fermi level.", "hole_barrier_eV": "The Fermi level less the substrate's valence edge.", "work_of_separation_J_per_m2": "The energy to part the interface into two relaxed slabs, with the film still strained.", "shortest_distance_across_A": "The shortest distance between an atom of the substrate and one of the film.", "interface_dipole_eV": "How far joining raises the film's levels against the substrate's, from where a common vacuum level puts them.", "standard_errors": "Rough allowances for tied endings, a field in a slab, charge in r²SCAN's bands or a semimetal's gap on the k-mesh. They aren't statistical, and leave out the method's own error."}, "search": ["the learned potential PET-MAD, with D3's dispersion, relaxed 32 placings, and has a work of separation of 1.92 J/m² for this one", "Sc₂Se₃ ends, before relaxing and in one cell of its face, in ScSe₂, Sc₂Se₂ at 1.9 Å", "HfRu ends, before relaxing and in one cell of its face, in HfRu, HfRu at 2.3 Å"], "other_endings": [], "bonding": "shortest distance across 2.63 Å (Ru–Se, the film's atom first); contacts within 1.17 times their covalent radii and 0.7 Å of both atoms' shortest: Ru–Se 4.8 per nm² at 2.63 Å, Hf–Se 9.6 per nm² at 2.79–2.88 Å, Ru–Sc 4.8 per nm² at 2.86–3.05 Å, Hf–Sc 2.4 per nm² at 2.90 Å", "structure": {"cell_A": [[-4.448, 6.271, 0.0], [-8.842, -6.271, 0.0], [0.0, 0.0, 50.4]], "symbols": "Sc Se Se Sc Se Se Sc Se Se Sc Sc Se Se Sc Se Se Sc Se Se Sc Sc Se Se Sc Se Se Sc Se Se Sc Sc Se Se Sc Se Se Sc Se Se Sc Sc Se Se Sc Se Se Sc Se Se Sc Sc Se Se Sc Se Se Sc Se Se Sc Sc Se Se Sc Se Se Sc Se Se Sc Sc Se Se Sc Se Se Sc Se Se Sc Hf Ru Hf Ru Hf Ru Hf Ru Hf Ru Hf Ru Hf Ru Hf Ru Hf Ru Hf Ru Hf Ru Hf Ru Hf Ru Hf Ru Hf Ru Hf Ru Hf Ru Hf Ru Hf Ru Hf Ru Hf Ru Hf Ru Hf Ru Hf Ru Hf Ru Hf Ru Hf Ru Hf Ru Hf Ru Hf Ru Hf Ru Hf Ru Hf Ru Hf Ru Hf Ru Hf Ru", "substrate_atoms": 80, "positions_from_the_learned_potential_A": [[-11.07, -3.13, 8.06], [-8.99, -1.66, 7.69], [-4.3, 1.65, 7.69], [-7.75, -3.13, 9.55], [-1.09, 1.52, 9.7], [-12.2, -1.52, 9.7], [-9.97, 0.01, 9.56], [-4.42, 1.61, 11.51], [-8.87, -1.61, 11.51], [-2.23, 3.14, 11.6], [-5.55, 3.14, 13.45], [-3.33, 4.67, 13.48], [-9.96, -4.67, 13.48], [-0.0, 0.0, 15.34], [-8.84, -1.58, 15.36], [-4.45, 1.58, 15.36], [-2.22, 3.14, 15.39], [-9.92, -4.72, 17.25], [-3.37, 4.72, 17.25], [-5.55, 3.14, 17.27], [-6.64, -0.0, 19.21], [-4.47, 1.58, 19.23], [-8.82, -1.58, 19.23], [-3.32, 0.0, 21.09], [-3.35, 4.72, 21.12], [-1.1, 1.55, 21.12], [-5.55, 3.14, 21.14], [-8.86, -1.53, 23.0], [-4.43, 1.53, 23.0], [-6.64, -0.0, 23.03], [-3.32, 0.01, 24.92], [-1.11, 1.54, 25.01], [-12.18, -1.54, 25.01], [-11.06, -3.13, 26.79], [-4.35, 1.44, 26.98], [-8.94, -1.44, 26.98], [-4.45, 6.27, 26.89], [-12.06, -1.58, 28.82], [-1.23, 1.58, 28.82], [-3.2, -0.46, 28.69], [-4.42, -3.13, 8.06], [-2.35, -1.66, 7.69], [-10.95, 1.65, 7.69], [-5.55, 3.14, 9.55], [-7.74, 1.52, 9.7], [-5.56, -1.52, 9.7], [-3.32, 0.01, 9.56], [-6.62, -4.67, 11.51], [-6.67, 4.67, 11.51], [-4.42, -3.14, 11.6], [-7.74, -3.14, 13.45], [-5.53, -1.6, 13.48], [-7.76, 1.6, 13.48], [-6.65, 0.0, 15.34], [-6.65, 4.69, 15.36], [-6.64, -4.69, 15.36], [-8.87, 3.14, 15.39], [-7.72, 1.55, 17.25], [-5.57, -1.55, 17.25], [-7.74, -3.14, 17.27], [0.0, 0.0, 19.21], [-6.66, -4.69, 19.23], [-6.63, 4.69, 19.23], [-9.97, 0.0, 21.09], [-5.54, -1.55, 21.12], [-7.75, 1.55, 21.12], [-7.74, -3.14, 21.14], [-2.21, -1.53, 23.0], [-11.08, 1.53, 23.0], [-0.0, -0.0, 23.03], [-9.97, -0.01, 24.93], [-7.76, 1.55, 24.94], [-5.53, -1.55, 24.94], [-8.87, 3.14, 26.71], [-6.72, -4.55, 26.7], [-6.57, 4.55, 26.7], [-6.65, 0.0, 26.77], [-5.62, -1.61, 28.72], [-7.67, 1.61, 28.72], [-10.09, 0.47, 28.69], [-8.11, -4.18, 42.71], [-1.48, 0.52, 42.45], [-13.29, -0.0, 40.34], [-9.59, -3.66, 40.29], [-8.11, -4.18, 37.97], [-1.48, 0.52, 37.97], [-4.45, 6.27, 35.65], [-9.58, -3.65, 35.66], [-8.09, -4.2, 33.28], [-1.47, 0.53, 33.34], [-4.45, 6.27, 30.74], [-9.54, -3.65, 31.14], [-3.68, -1.04, 42.71], [-5.9, -2.62, 42.45], [-8.87, 3.14, 40.34], [-5.17, -0.52, 40.29], [-3.69, -1.05, 37.97], [-5.9, -2.61, 37.97], [-8.87, 3.14, 35.63], [-5.17, -0.52, 35.63], [-3.7, -1.07, 33.27], [-5.9, -2.6, 33.25], [-8.87, 3.13, 30.8], [-5.11, -0.46, 31.02], [-11.06, -3.13, 42.71], [-4.43, 1.56, 42.45], [-2.95, 1.04, 40.34], [-3.7, 3.66, 40.29], [-11.07, -3.14, 37.97], [-4.43, 1.57, 37.97], [-2.96, 1.03, 35.66], [-3.71, 3.65, 35.66], [-2.22, 3.13, 33.39], [-4.45, 1.57, 33.32], [-2.93, 1.13, 31.1], [-3.75, 3.64, 31.14], [-6.64, 0.0, 42.71], [-8.85, -1.57, 42.45], [-7.37, -2.09, 40.34], [-8.12, 0.52, 40.29], [-6.64, -0.0, 37.97], [-8.86, -1.57, 37.97], [-7.37, -2.08, 35.63], [-8.12, 0.52, 35.63], [-6.65, -0.0, 33.22], [-8.84, -1.57, 33.32], [-7.4, -2.15, 30.78], [-8.17, 0.45, 31.03], [-5.18, 4.18, 42.71], [-7.39, 2.61, 42.45], [-5.91, 2.09, 40.34], [-6.66, 4.7, 40.29], [-5.18, 4.18, 37.97], [-7.39, 2.61, 37.97], [-5.93, 2.08, 35.63], [-6.66, 4.7, 35.65], [-5.19, 4.2, 33.28], [-7.39, 2.6, 33.25], [-5.88, 2.14, 30.78], [-2.23, -1.53, 31.13], [-9.6, 1.05, 42.71], [-11.81, -0.53, 42.45], [-10.33, -1.05, 40.34], [-11.08, 1.57, 40.29], [-9.6, 1.05, 37.97], [-11.81, -0.52, 37.97], [-10.33, -1.03, 35.66], [-6.63, -4.7, 35.65], [-9.59, 1.07, 33.27], [-11.82, -0.53, 33.34], [-10.36, -1.13, 31.1], [-11.06, 1.52, 31.13]], "relaxed_positions_A": [[-11.07, -3.13, 8.06], [-8.99, -1.66, 7.69], [-4.3, 1.65, 7.69], [-7.75, -3.13, 9.55], [-1.09, 1.52, 9.7], [-12.2, -1.52, 9.7], [-9.97, 0.01, 9.56], [-4.42, 1.61, 11.51], [-8.87, -1.61, 11.51], [-2.23, 3.14, 11.6], [-5.55, 3.14, 13.45], [-3.33, 4.67, 13.48], [-9.96, -4.67, 13.48], [0.0, 0.0, 15.34], [-8.84, -1.58, 15.36], [-4.45, 1.58, 15.36], [-2.22, 3.14, 15.39], [-9.92, -4.72, 17.25], [-3.37, 4.72, 17.25], [-5.55, 3.14, 17.27], [-6.64, 0.0, 19.21], [-4.47, 1.58, 19.23], [-8.82, -1.58, 19.23], [-3.32, 0.0, 21.09], [-3.35, 4.72, 21.12], [-1.1, 1.55, 21.12], [-5.55, 3.14, 21.14], [-8.86, -1.53, 23.0], [-4.43, 1.53, 23.0], [-6.64, 0.0, 23.03], [-3.31, 0.01, 24.94], [-1.11, 1.55, 25.0], [-12.18, -1.55, 25.0], [-11.07, -3.14, 26.83], [-4.34, 1.44, 26.97], [-8.95, -1.44, 26.97], [-4.45, 6.27, 26.88], [-12.06, -1.56, 28.83], [-1.23, 1.56, 28.83], [-3.19, -0.45, 28.67], [-4.42, -3.13, 8.06], [-2.35, -1.66, 7.69], [-10.95, 1.65, 7.69], [-5.55, 3.14, 9.55], [-7.74, 1.52, 9.7], [-5.56, -1.52, 9.7], [-3.32, 0.01, 9.56], [-6.62, -4.67, 11.51], [-6.67, 4.67, 11.51], [-4.42, -3.14, 11.6], [-7.74, -3.14, 13.45], [-5.53, -1.6, 13.48], [-7.76, 1.6, 13.48], [-6.65, 0.0, 15.34], [-6.65, 4.69, 15.36], [-6.64, -4.69, 15.36], [-8.87, 3.14, 15.39], [-7.72, 1.55, 17.25], [-5.57, -1.55, 17.25], [-7.74, -3.14, 17.27], [0.0, 0.0, 19.21], [-6.66, -4.69, 19.23], [-6.63, 4.69, 19.23], [-9.97, 0.0, 21.09], [-5.54, -1.55, 21.12], [-7.75, 1.55, 21.12], [-7.74, -3.14, 21.14], [-2.21, -1.53, 23.0], [-11.08, 1.53, 23.0], [0.0, 0.0, 23.03], [-9.98, -0.01, 24.94], [-7.76, 1.53, 24.95], [-5.53, -1.53, 24.95], [-8.87, 3.14, 26.72], [-6.71, -4.55, 26.69], [-6.58, 4.55, 26.69], [-6.65, -0.0, 26.82], [-5.61, -1.63, 28.75], [-7.68, 1.63, 28.75], [-10.1, 0.45, 28.67], [-8.11, -4.18, 42.72], [-1.48, 0.52, 42.46], [-13.29, -0.0, 40.35], [-9.59, -3.66, 40.29], [-8.11, -4.18, 37.97], [-1.48, 0.52, 37.97], [-4.45, 6.27, 35.65], [-9.58, -3.65, 35.67], [-8.09, -4.2, 33.3], [-1.47, 0.53, 33.37], [-4.45, 6.27, 30.82], [-9.55, -3.63, 31.16], [-3.69, -1.05, 42.72], [-5.9, -2.62, 42.46], [-8.87, 3.13, 40.35], [-5.17, -0.52, 40.29], [-3.69, -1.05, 37.97], [-5.9, -2.61, 37.97], [-8.87, 3.13, 35.64], [-5.17, -0.52, 35.65], [-3.7, -1.06, 33.3], [-5.9, -2.6, 33.29], [-8.87, 3.13, 30.86], [-5.12, -0.44, 31.03], [-11.06, -3.14, 42.72], [-4.43, 1.56, 42.46], [-2.95, 1.04, 40.35], [-3.7, 3.66, 40.29], [-11.07, -3.14, 37.97], [-4.43, 1.57, 37.97], [-2.96, 1.03, 35.66], [-3.71, 3.65, 35.67], [-2.22, 3.13, 33.39], [-4.45, 1.58, 33.33], [-2.94, 1.12, 31.1], [-3.74, 3.63, 31.17], [-6.64, 0.0, 42.72], [-8.85, -1.57, 42.46], [-7.37, -2.09, 40.35], [-8.12, 0.52, 40.29], [-6.64, -0.0, 37.97], [-8.86, -1.57, 37.97], [-7.37, -2.08, 35.63], [-8.12, 0.52, 35.65], [-6.64, -0.0, 33.24], [-8.84, -1.58, 33.33], [-7.39, -2.17, 30.82], [-8.17, 0.44, 31.03], [-5.18, 4.18, 42.72], [-7.39, 2.61, 42.46], [-5.91, 2.09, 40.35], [-6.66, 4.7, 40.29], [-5.18, 4.18, 37.97], [-7.39, 2.61, 37.97], [-5.92, 2.08, 35.63], [-6.66, 4.7, 35.66], [-5.2, 4.2, 33.3], [-7.38, 2.6, 33.29], [-5.89, 2.17, 30.82], [-2.25, -1.52, 31.15], [-9.6, 1.05, 42.72], [-11.81, -0.53, 42.46], [-10.33, -1.05, 40.35], [-11.08, 1.57, 40.29], [-9.6, 1.04, 37.97], [-11.81, -0.52, 37.97], [-10.33, -1.03, 35.66], [-6.63, -4.7, 35.66], [-9.59, 1.06, 33.3], [-11.82, -0.54, 33.37], [-10.35, -1.12, 31.1], [-11.04, 1.52, 31.15]], "largest_force_eV_per_A": 0.013}, "notes_on_the_results": {"warnings": ["The Fermi level has reached r²SCAN's own conduction band, whose carriers hold it back, so the barriers are less sure. The edges are read just behind the relaxed atoms."]}, "run_times": ["structure search with the learned potential PET-MAD and D3 (152 atoms): 185 s on 16 vCPUs (AMD EPYC).", "r²SCAN+rVV10 potentials and edges of a bulk crystal in our DFT code (20 atoms): 9 s on 16 vCPUs (AMD EPYC).", "HSE06 band edges of a bulk crystal in our DFT code (20 atoms): 35 s on 60 vCPUs (AMD EPYC).", "r²SCAN+rVV10 relaxation of a slab in our DFT code, 3 runs (72 to 152 atoms): 63 to 743 s each on 16 vCPUs (AMD EPYC, Intel Xeon).", "r²SCAN+rVV10 single point of a slab in our DFT code (152 atoms): 492 s on 60 vCPUs (Intel Xeon).", "r²SCAN+rVV10 single point of a slab in our DFT code, 2 runs (72 to 80 atoms): 132 to 167 s each on 16 vCPUs (AMD EPYC, Intel Xeon)."]}